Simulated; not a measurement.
{"series": "On the (111) face of a bixbyite oxide, CCl₄ hands one Cl to a metal atom, while the rest of it bonds to an O atom", "what_changes": "the compound", "about": "These values are gathered from the members' own records, and the series may have further members that aren't given here. A pair of members is compared in the methods that have both. The methods disagree on it if two put it in opposite orders, each by more than any stated margin, and it's otherwise too close to tell if one is within that margin. Signs are counted likewise. A percentage is null where the mean size is within the margin. Agreement between methods doesn't show that they're right.", "quantities": [{"quantity": "the barrier from the lowest earlier minimum on the surface to the saddle, in eV", "methods_and_checks": ["A model of a step in thermal atomic layer etching. Materials and reagents are varied systematically, so this pair needn't be a known or workable etch. A star marks what is bound to the surface. Each gas is the one written molecule, though some would condense or form dimers, as those of Al and Ga do strongly. Plane-wave PAW DFT on slabs in the DFT code, with no zero-point terms. A learned potential proposed the structures, r²SCAN+rVV10 converged them, and any other method is a single point on those. This sort of step hasn't been checked against measurements on surfaces. RPBE has no dispersion term, so can put a state that dispersion binds, as it does a large adsorbed molecule, far too high. The methods' agreement is therefore also counted without it. A search with twice the effort and another seed led DFT to a highest saddle or a product over 0.1 eV lower in 8 of 28 repeated cases (by up to 1.19 eV), and to another sort of outcome in 3. On bare oxides alone, it found a lower one in 4 of 7. Products in which the halogen has also taken the site of one of the surface's O weren't sought, so the series leave out the few that turned up. "], "members": [{"member": "In₂O₃", "note": "O* + CCl₄ → O–CCl₃* + Cl*. C goes to a bridging O of the same In atom. The ligand lands beside the reacting atom. Its own record lists a doubt.", "r²SCAN+rVV10": 0.64, "HSE06-D3(BJ)": 0.89, "rev-vdW-DF2": 0.55, "RPBE": 0.47}, {"member": "Sc₂O₃", "note": "O* + CCl₄ → O–CCl₃* + Cl*. C goes to a bridging O of the same Sc atom. The ligand lands beside the reacting atom. No path was found."}, {"member": "Y₂O₃", "note": "O* + CCl₄ → O–CCl₃* + Cl*. C goes to a bridging O of the same Y atom. On its way CCl₃ is held as a cation, with a Bader charge of +0.5. The ligand lands beside the reacting atom. Its own record lists a doubt.", "r²SCAN+rVV10": 0.53, "HSE06-D3(BJ)": 0.76, "rev-vdW-DF2": 0.46, "RPBE": 0.35}], "agreement": {"margin": 0.03, "all methods but RPBE": {"on_each_member's_sign": {"agree": 2, "disagree": 0}, "on_each_pair's_order": {"agree": 1, "disagree": 0}}, "all methods": {"on_each_member's_sign": {"agree": 2, "disagree": 0}, "on_each_pair's_order": {"agree": 1, "disagree": 0}}, "HSE06-D3(BJ) against r²SCAN+rVV10": {"on_each_member's_sign": {"agree": 2, "disagree": 0}, "on_each_pair's_order": {"agree": 1, "disagree": 0}, "mean_difference": 0.24, "mean_absolute_difference_as_percent_of_the_mean_size": 41.0, "mean_absolute_difference_in_changes_between_members_as_percent_of_their_mean_size": 18.2}, "rev-vdW-DF2 against r²SCAN+rVV10": {"on_each_member's_sign": {"agree": 2, "disagree": 0}, "on_each_pair's_order": {"agree": 1, "disagree": 0}, "mean_difference": -0.08, "mean_absolute_difference_as_percent_of_the_mean_size": 13.7, "mean_absolute_difference_in_changes_between_members_as_percent_of_their_mean_size": 18.2}, "RPBE against r²SCAN+rVV10": {"on_each_member's_sign": {"agree": 2, "disagree": 0}, "on_each_pair's_order": {"agree": 1, "disagree": 0}, "mean_difference": -0.175, "mean_absolute_difference_as_percent_of_the_mean_size": 29.9, "mean_absolute_difference_in_changes_between_members_as_percent_of_their_mean_size": 9.1}}}, {"quantity": "the largest rise on the whole way from the reactants to the products, any desorption included, in eV", "methods_and_checks": ["A model of a step in thermal atomic layer etching. Materials and reagents are varied systematically, so this pair needn't be a known or workable etch. A star marks what is bound to the surface. Each gas is the one written molecule, though some would condense or form dimers, as those of Al and Ga do strongly. Plane-wave PAW DFT on slabs in the DFT code, with no zero-point terms. A learned potential proposed the structures, r²SCAN+rVV10 converged them, and any other method is a single point on those. This sort of step hasn't been checked against measurements on surfaces. RPBE has no dispersion term, so can put a state that dispersion binds, as it does a large adsorbed molecule, far too high. The methods' agreement is therefore also counted without it. A search with twice the effort and another seed led DFT to a highest saddle or a product over 0.1 eV lower in 8 of 28 repeated cases (by up to 1.19 eV), and to another sort of outcome in 3. On bare oxides alone, it found a lower one in 4 of 7. Products in which the halogen has also taken the site of one of the surface's O weren't sought, so the series leave out the few that turned up. "], "members": [{"member": "In₂O₃", "note": "O* + CCl₄ → O–CCl₃* + Cl*. C goes to a bridging O of the same In atom. The ligand lands beside the reacting atom. Its own record lists a doubt.", "r²SCAN+rVV10": 0.64, "HSE06-D3(BJ)": 0.89, "rev-vdW-DF2": 0.55, "RPBE": 0.75}, {"member": "Sc₂O₃", "note": "O* + CCl₄ → O–CCl₃* + Cl*. C goes to a bridging O of the same Sc atom. The ligand lands beside the reacting atom. No path was found."}, {"member": "Y₂O₃", "note": "O* + CCl₄ → O–CCl₃* + Cl*. C goes to a bridging O of the same Y atom. On its way CCl₃ is held as a cation, with a Bader charge of +0.5. The ligand lands beside the reacting atom. Its own record lists a doubt.", "r²SCAN+rVV10": 0.53, "HSE06-D3(BJ)": 0.76, "rev-vdW-DF2": 0.46, "RPBE": 0.41}], "agreement": {"margin": 0.03, "all methods but RPBE": {"on_each_member's_sign": {"agree": 2, "disagree": 0}, "on_each_pair's_order": {"agree": 1, "disagree": 0}}, "all methods": {"on_each_member's_sign": {"agree": 2, "disagree": 0}, "on_each_pair's_order": {"agree": 1, "disagree": 0}}, "HSE06-D3(BJ) against r²SCAN+rVV10": {"on_each_member's_sign": {"agree": 2, "disagree": 0}, "on_each_pair's_order": {"agree": 1, "disagree": 0}, "mean_difference": 0.24, "mean_absolute_difference_as_percent_of_the_mean_size": 41.0, "mean_absolute_difference_in_changes_between_members_as_percent_of_their_mean_size": 18.2}, "rev-vdW-DF2 against r²SCAN+rVV10": {"on_each_member's_sign": {"agree": 2, "disagree": 0}, "on_each_pair's_order": {"agree": 1, "disagree": 0}, "mean_difference": -0.08, "mean_absolute_difference_as_percent_of_the_mean_size": 13.7, "mean_absolute_difference_in_changes_between_members_as_percent_of_their_mean_size": 18.2}, "RPBE against r²SCAN+rVV10": {"on_each_member's_sign": {"agree": 2, "disagree": 0}, "on_each_pair's_order": {"agree": 1, "disagree": 0}, "mean_difference": -0.005, "mean_absolute_difference_as_percent_of_the_mean_size": 19.7, "mean_absolute_difference_in_changes_between_members_as_percent_of_their_mean_size": 209.1}}}, {"quantity": "the saddle's energy from the gas, in eV", "methods_and_checks": ["A model of a step in thermal atomic layer etching. Materials and reagents are varied systematically, so this pair needn't be a known or workable etch. A star marks what is bound to the surface. Each gas is the one written molecule, though some would condense or form dimers, as those of Al and Ga do strongly. Plane-wave PAW DFT on slabs in the DFT code, with no zero-point terms. A learned potential proposed the structures, r²SCAN+rVV10 converged them, and any other method is a single point on those. This sort of step hasn't been checked against measurements on surfaces. RPBE has no dispersion term, so can put a state that dispersion binds, as it does a large adsorbed molecule, far too high. The methods' agreement is therefore also counted without it. A search with twice the effort and another seed led DFT to a highest saddle or a product over 0.1 eV lower in 8 of 28 repeated cases (by up to 1.19 eV), and to another sort of outcome in 3. On bare oxides alone, it found a lower one in 4 of 7. Products in which the halogen has also taken the site of one of the surface's O weren't sought, so the series leave out the few that turned up. "], "members": [{"member": "In₂O₃", "note": "O* + CCl₄ → O–CCl₃* + Cl*. C goes to a bridging O of the same In atom. The ligand lands beside the reacting atom. Its own record lists a doubt.", "r²SCAN+rVV10": -0.25, "HSE06-D3(BJ)": 0.03, "rev-vdW-DF2": -0.11, "RPBE": 0.75}, {"member": "Sc₂O₃", "note": "O* + CCl₄ → O–CCl₃* + Cl*. C goes to a bridging O of the same Sc atom. The ligand lands beside the reacting atom. No path was found."}, {"member": "Y₂O₃", "note": "O* + CCl₄ → O–CCl₃* + Cl*. C goes to a bridging O of the same Y atom. On its way CCl₃ is held as a cation, with a Bader charge of +0.5. The ligand lands beside the reacting atom. Its own record lists a doubt.", "r²SCAN+rVV10": -0.48, "HSE06-D3(BJ)": -0.27, "rev-vdW-DF2": -0.4, "RPBE": 0.41}], "agreement": {"margin": 0.03, "all methods but RPBE": {"on_each_member's_sign": {"agree": 1, "disagree": 0, "too_close_to_tell": 1}, "on_each_pair's_order": {"agree": 1, "disagree": 0}}, "all methods": {"on_each_member's_sign": {"agree": 0, "disagree": 2}, "on_each_pair's_order": {"agree": 1, "disagree": 0}}, "HSE06-D3(BJ) against r²SCAN+rVV10": {"on_each_member's_sign": {"agree": 1, "disagree": 0, "too_close_to_tell": 1}, "on_each_pair's_order": {"agree": 1, "disagree": 0}, "mean_difference": 0.245, "mean_absolute_difference_as_percent_of_the_mean_size": 67.1, "mean_absolute_difference_in_changes_between_members_as_percent_of_their_mean_size": 30.4}, "rev-vdW-DF2 against r²SCAN+rVV10": {"on_each_member's_sign": {"agree": 2, "disagree": 0}, "on_each_pair's_order": {"agree": 1, "disagree": 0}, "mean_difference": 0.11, "mean_absolute_difference_as_percent_of_the_mean_size": 30.1, "mean_absolute_difference_in_changes_between_members_as_percent_of_their_mean_size": 26.1}, "RPBE against r²SCAN+rVV10": {"on_each_member's_sign": {"agree": 0, "disagree": 2}, "on_each_pair's_order": {"agree": 1, "disagree": 0}, "mean_difference": 0.945, "mean_absolute_difference_as_percent_of_the_mean_size": 258.9, "mean_absolute_difference_in_changes_between_members_as_percent_of_their_mean_size": 47.8}}}, {"quantity": "the adsorption energy, in eV", "methods_and_checks": ["A model of a step in thermal atomic layer etching. Materials and reagents are varied systematically, so this pair needn't be a known or workable etch. A star marks what is bound to the surface. Each gas is the one written molecule, though some would condense or form dimers, as those of Al and Ga do strongly. Plane-wave PAW DFT on slabs in the DFT code, with no zero-point terms. A learned potential proposed the structures, r²SCAN+rVV10 converged them, and any other method is a single point on those. This sort of step hasn't been checked against measurements on surfaces. RPBE has no dispersion term, so can put a state that dispersion binds, as it does a large adsorbed molecule, far too high. The methods' agreement is therefore also counted without it. A search with twice the effort and another seed led DFT to a highest saddle or a product over 0.1 eV lower in 8 of 28 repeated cases (by up to 1.19 eV), and to another sort of outcome in 3. On bare oxides alone, it found a lower one in 4 of 7. Products in which the halogen has also taken the site of one of the surface's O weren't sought, so the series leave out the few that turned up. "], "members": [{"member": "In₂O₃", "note": "O* + CCl₄ → O–CCl₃* + Cl*. The ligand lands beside the reacting atom. Its own record lists a doubt.", "r²SCAN+rVV10": -0.89, "HSE06-D3(BJ)": -0.86, "rev-vdW-DF2": -0.66, "RPBE": 0.28}, {"member": "Sc₂O₃", "note": "O* + CCl₄ → O–CCl₃* + Cl*. The ligand lands beside the reacting atom.", "r²SCAN+rVV10": -0.94, "HSE06-D3(BJ)": -1.0, "rev-vdW-DF2": -0.76, "RPBE": 0.23, "ωB97M-V": -0.9}, {"member": "Y₂O₃", "note": "O* + CCl₄ → O–CCl₃* + Cl*. The ligand lands beside the reacting atom. Its own record lists a doubt.", "r²SCAN+rVV10": -1.01, "HSE06-D3(BJ)": -1.03, "rev-vdW-DF2": -0.86, "RPBE": 0.06}], "agreement": {"margin": 0.03, "all methods but RPBE": {"on_each_member's_sign": {"agree": 3, "disagree": 0}, "on_each_pair's_order": {"agree": 2, "disagree": 0, "too_close_to_tell": 1}}, "all methods": {"on_each_member's_sign": {"agree": 0, "disagree": 3}, "on_each_pair's_order": {"agree": 2, "disagree": 0, "too_close_to_tell": 1}}, "HSE06-D3(BJ) against r²SCAN+rVV10": {"on_each_member's_sign": {"agree": 3, "disagree": 0}, "on_each_pair's_order": {"agree": 2, "disagree": 0, "too_close_to_tell": 1}, "mean_difference": -0.0167, "mean_absolute_difference_as_percent_of_the_mean_size": 3.9, "mean_absolute_difference_in_changes_between_members_as_percent_of_their_mean_size": 75.0}, "rev-vdW-DF2 against r²SCAN+rVV10": {"on_each_member's_sign": {"agree": 3, "disagree": 0}, "on_each_pair's_order": {"agree": 3, "disagree": 0}, "mean_difference": 0.187, "mean_absolute_difference_as_percent_of_the_mean_size": 19.7, "mean_absolute_difference_in_changes_between_members_as_percent_of_their_mean_size": 66.7}, "RPBE against r²SCAN+rVV10": {"on_each_member's_sign": {"agree": 0, "disagree": 3}, "on_each_pair's_order": {"agree": 3, "disagree": 0}, "mean_difference": 1.14, "mean_absolute_difference_as_percent_of_the_mean_size": 120.1, "mean_absolute_difference_in_changes_between_members_as_percent_of_their_mean_size": 83.3}}}, {"quantity": "the reaction energy, in eV", "methods_and_checks": ["A model of a step in thermal atomic layer etching. Materials and reagents are varied systematically, so this pair needn't be a known or workable etch. A star marks what is bound to the surface. Each gas is the one written molecule, though some would condense or form dimers, as those of Al and Ga do strongly. Plane-wave PAW DFT on slabs in the DFT code, with no zero-point terms. A learned potential proposed the structures, r²SCAN+rVV10 converged them, and any other method is a single point on those. This sort of step hasn't been checked against measurements on surfaces. RPBE has no dispersion term, so can put a state that dispersion binds, as it does a large adsorbed molecule, far too high. The methods' agreement is therefore also counted without it. A search with twice the effort and another seed led DFT to a highest saddle or a product over 0.1 eV lower in 8 of 28 repeated cases (by up to 1.19 eV), and to another sort of outcome in 3. On bare oxides alone, it found a lower one in 4 of 7. Products in which the halogen has also taken the site of one of the surface's O weren't sought, so the series leave out the few that turned up. "], "members": [{"member": "In₂O₃", "note": "O* + CCl₄ → O–CCl₃* + Cl*. It's to the lowest product that was found, and not the path's own. In that product the ligand is mainly on another metal atom than the reacting one. Its own record lists a doubt.", "r²SCAN+rVV10": -3.33, "HSE06-D3(BJ)": -3.38, "rev-vdW-DF2": -2.8, "RPBE": -1.58}, {"member": "Sc₂O₃", "note": "O* + CCl₄ → O–CCl₃* + Cl*. The ligand lands beside the reacting atom.", "r²SCAN+rVV10": -3.39, "HSE06-D3(BJ)": -3.51, "rev-vdW-DF2": -2.96, "RPBE": -1.84, "ωB97M-V": -3.4}, {"member": "Y₂O₃", "note": "O* + CCl₄ → O–CCl₃* + Cl*. The ligand lands beside the reacting atom. Its own record lists a doubt.", "r²SCAN+rVV10": -4.3, "HSE06-D3(BJ)": -4.39, "rev-vdW-DF2": -3.84, "RPBE": -2.78}], "agreement": {"margin": 0.03, "all methods but RPBE": {"on_each_member's_sign": {"agree": 3, "disagree": 0}, "on_each_pair's_order": {"agree": 3, "disagree": 0}}, "all methods": {"on_each_member's_sign": {"agree": 3, "disagree": 0}, "on_each_pair's_order": {"agree": 3, "disagree": 0}}, "HSE06-D3(BJ) against r²SCAN+rVV10": {"on_each_member's_sign": {"agree": 3, "disagree": 0}, "on_each_pair's_order": {"agree": 3, "disagree": 0}, "mean_difference": -0.0867, "mean_absolute_difference_as_percent_of_the_mean_size": 2.4, "mean_absolute_difference_in_changes_between_members_as_percent_of_their_mean_size": 7.2}, "rev-vdW-DF2 against r²SCAN+rVV10": {"on_each_member's_sign": {"agree": 3, "disagree": 0}, "on_each_pair's_order": {"agree": 3, "disagree": 0}, "mean_difference": 0.473, "mean_absolute_difference_as_percent_of_the_mean_size": 12.9, "mean_absolute_difference_in_changes_between_members_as_percent_of_their_mean_size": 10.3}, "RPBE against r²SCAN+rVV10": {"on_each_member's_sign": {"agree": 3, "disagree": 0}, "on_each_pair's_order": {"agree": 3, "disagree": 0}, "mean_difference": 1.61, "mean_absolute_difference_as_percent_of_the_mean_size": 43.7, "mean_absolute_difference_in_changes_between_members_as_percent_of_their_mean_size": 23.7}}}]}